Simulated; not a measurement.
{"film": "amorphous In–Ga–Zn oxide (In:Ga:Zn = 1:4:1)", "defect": "two H in an oxygen vacancy", "series": "Pairs of H in oxygen vacancies in amorphous In–Ga–Zn oxide (In:Ga:Zn = 1:4:1), from site to site", "method": "Plane-wave PAW DFT in our DFT code, at the one k-point (¼, ¼, ¼) and at the film's own fixed lattice. r²SCAN found the structures, with the middle of a smooth cutoff at 330 eV in the searches and then at 540 eV. HSE06, DD-PBE0 and HISS are single points at those structures, at 510 eV. DD-PBE0 has 1/ε∞ = 0.294 of exact exchange, by the film's calculated ε∞, and HISS is a double range-separated hybrid. An even number of electrons was relaxed without spin, and then tested for a lower magnetic state in r²SCAN, but in the hybrids only at saddles with a narrow gap. \"HSE06, relaxed\" is no single point, but has each structure converged again in HSE06. At each charge DFT relaxed starting structures about the site, and for a full shell that stayed there a learned potential proposed more. The lowest form at the site was taken, which needn't be the lowest in the cell. Where hops were searched, it then settled, step by step, into any lower minimum that it reaches with its electrons kept, either over less than 0.2 eV or, if that minimum is no hop away, by a way no higher than its lowest hop. Values are for the settled form unless they say otherwise. At charge 0 only forms with both H on metals were searched, and others may lie lower. At +2, which was searched less widely, the pair is H₂, or one H on metal with a hydroxyl near it. A hop moves an O or H by over 1.5 Å to another site, or changes what an H is bonded to. It keeps any trapped electrons at every minimum and saddle on its way, and in r²SCAN has a barrier back of at least 0.15 eV. Its barrier is r²SCAN's highest saddle over the start, with no zero-point energy or correction for images. Where it has several, those within 0.1 eV of that one were tested too, and some lower ones, as where its prefactor is large. Its rate adds the waiting time over any of them that lengthens the wait by a quarter or more in some method. An untested one may still be the slowest. A rate is along that one way, and counts no time in any minimum but the start. A hop's end may fall further. A single hop may be undone, so these aren't the activation energies of diffusion. Climbing-image nudged elastic bands (NEBs) ran towards the likeliest neighbouring minima. A saddle was sought at each hump, and any that converged was relaxed down both sides, until saddles, or NEBs with no hump, joined the two ends, or a few rounds had run. The lowest hops found are given, with each sort of end in turn. Rates are from harmonic transition-state theory with quantum modes and no thermal expansion, times Skodje and Truhlar's tunnelling factor for a parabolic barrier. A prefactor is one saddle's rate divided by exp(−barrier/kT), so it includes the zero-point energy, which the barrier leaves out. Every method's rate has r²SCAN's prefactor, in which any other mode within 15 cm⁻¹ of zero counts as 15. The modes are the whole cell's, at the lower cutoff. Structures and charges are r²SCAN's. In, Ga and Zn count as bonded to O within 2.65, 2.35 and 2.5 Å, and to H within 2.45, 2.2 and 2.25. A bond to O is broken or made if it passes that by 0.15 Å on both sides. Coordinates are in Å from the O, the vacant site, the H or the middle of two H.", "film's_making": "The film is modelled by 8 cubic, periodic and stoichiometric cells of 174 atoms, with no surface and no hydrogen of their own. A learned potential cooled each from a melt, at 10 K/ps from 1,900 to 700 K, at no pressure. r²SCAN relaxed the cells to zero pressure, though a cube keeps a shear stress of about 1 GPa, and aged them: it put a vacancy (neutral, and +2) or a proton at each O, or a hydride beside each metal atom, relaxed, undid that and relaxed again, and kept any form that was over 0.04 eV lower with no O–O or metal–metal bond. A wider search can still find lower ones. A sputtered or ALD film isn't made so, and its structure may differ.", "known_errors": "At 34 sites r²SCAN's search was repeated with twice the effort and another seed. Of their 50 lowest barriers, 37 stayed within 0.05 eV. The rest moved by a median of 24%, and three several-fold, mostly as the defect began in another form. At the full cutoff and with opposite finite differences, 12 hops' r²SCAN prefactors moved by 0.08 of a decade (root mean square; 20%), but the harmonic approximation itself wasn't tested. Converged again in cells eight times as large, in r²SCAN at the lower cutoff, 61 barriers moved by 0.10 eV (root mean square; 12% of their mean), and most where the defect rearranges the film widely. Nine more had saddles whose filled level lay over r²SCAN's conduction edge or within 0.3 eV of it, and at least four of those ionised. Even with their electrons kept at the defect, the nine fell by 25% on average (17% in HSE06 at those structures), and two by over 75%. At the same structures, 31 r²SCAN barriers differed in VASP by 0.05 eV (root mean square; 6%). Against the RPA at the same structures, 36 barriers of defects with H were on average 12% lower in r²SCAN, and 7 to 8% in HSE06 and DD-PBE0, while HISS's scattered by 12%. For 24 of bare vacancies, the root mean square difference was 5% in HSE06 and DD-PBE0, 10% in r²SCAN and 14% in HISS.", "lab_check": "We found no measured barrier or rate that is known to be this defect's, so these values are unchecked. Models of films' anneals and transistors' drift that were built on like calculations have missed their tests against measurements.", "cell": {"atoms": "In12 Ga48 Zn12 O102", "side_Å": 12.89, "film's_density_g/cm³": 5.53}, "site": "cell 7, site 161 (InGaZn2), an O that was chosen at random, apart from its cell's others", "charges": [{"charge": "0", "start": {"vacant_O_site_in_the_perfect_film": {"its_metals_(and_how_many_O_each_has)": "Zn at 1.96 Å (4 O), Zn at 1.98 Å (5 O), Ga at 2.02 Å (6 O), In at 2.17 Å (6 O)", "Bader_charge_e": -1.29, "electron's_potential_energy_over_the_mean_at_O_eV": 0.05}, "hydrogen_is": "two H on metals", "hydrogen": [{"nearest_O_Å": 2.323, "its_metals": "In at 1.83 Å (5 O), Ga at 1.84 Å (4 O)", "other_H_Å": 2.414, "Bader_charge_e": -0.49}, {"nearest_O_Å": 2.63, "its_metals": "Zn at 1.72 Å (3 O), Zn at 1.73 Å (3 O), In at 2.36 Å (5 O)", "other_H_Å": 2.414, "Bader_charge_e": -0.48}]}, "search": "91 relaxations at neighbouring places, 24 NEBs and 31 saddles", "hops": [{"hop": "H moves among the metals", "saddles_on_the_way": 1, "H_moves_Å": [2.39, 0.79], "film's_change": {"furthest_move": "O by 1.47 Å", "move_over_0.5_Å": "1 O and 1 Ga", "bonds_broken": "1 Ga–O", "bonds_made": "2 In–O, 1 Ga–O and 1 Zn–O"}, "saddle": {"its_unstable_mode_moves_most": "H", "hydrogen": [{"nearest_O_Å": 2.434, "its_metals": "In at 1.79 Å (5 O), In at 2.36 Å (5 O)", "other_H_Å": 2.108, "Bader_charge_e": -0.43}, {"nearest_O_Å": 2.437, "its_metals": "Zn at 1.66 Å (3 O), Zn at 1.66 Å (3 O)", "other_H_Å": 2.108, "Bader_charge_e": -0.46}], "atoms_within_3.5_Å_of_the_moving_H_xyz": "H 0.00 0.00 0.00; In -0.50 -0.22 -1.70; H -0.66 -0.09 2.00; In 0.94 -2.00 0.82; Zn -2.06 0.29 1.20; O 1.36 1.94 -0.57; O -2.34 -0.48 -0.60; O 1.07 -1.81 -1.28; Ga 2.44 1.10 0.60; O 2.58 -0.67 1.00; Ga 0.02 2.90 0.14; Zn 0.14 1.14 2.78; O -0.70 2.61 1.83; O -1.45 2.99 -0.97; O -0.44 -3.44 -0.09; O 0.66 0.45 -3.39", "imaginary_wavenumber_cm⁻¹": 161}, "end": {"hydrogen_is": "two H on metals", "hydrogen": [{"nearest_O_Å": 2.286, "its_metals": "In at 1.75 Å (5 O), In at 2.34 Å (6 O)", "other_H_Å": 2.001, "Bader_charge_e": -0.43}, {"nearest_O_Å": 2.37, "its_metals": "Zn at 1.62 Å (3 O), Zn at 1.63 Å (3 O)", "other_H_Å": 2.001, "Bader_charge_e": -0.44}]}, "end_over_the_start_eV": {"r²SCAN": 0.53, "HSE06": 0.54, "DD-PBE0": 0.54, "HISS": 0.56, "HSE06, relaxed": 0.54}, "barrier_eV": {"r²SCAN": 0.92, "HSE06": 0.91, "DD-PBE0": 0.92, "HISS": 0.96, "HSE06, relaxed": 0.92}, "barrier's_range_across_methods": {"eV": 0.05, "percent_of_their_mean": 5}, "zero-point_change_eV": -0.01, "rates": {"100 °C": {"prefactor_THz": 2.5, "log10_of_the_rate_per_second": {"r²SCAN": -0.1, "HSE06": 0.0, "DD-PBE0": 0.0, "HISS": -0.6, "HSE06, relaxed": -0.1}, "range_in_decades": 0.7, "H's_rate_over_D's": 1.0}, "250 °C": {"prefactor_THz": 2.7, "log10_of_the_rate_per_second": {"r²SCAN": 3.5, "HSE06": 3.6, "DD-PBE0": 3.6, "HISS": 3.2, "HSE06, relaxed": 3.5}, "range_in_decades": 0.5, "H's_rate_over_D's": 1.0}, "400 °C": {"prefactor_THz": 2.8, "log10_of_the_rate_per_second": {"r²SCAN": 5.5, "HSE06": 5.6, "DD-PBE0": 5.6, "HISS": 5.2, "HSE06, relaxed": 5.5}, "range_in_decades": 0.4, "H's_rate_over_D's": 1.1}}}, {"hop": "H moves among the metals", "saddles_on_the_way": 1, "H_moves_Å": [2.37, 2.14], "film's_change": {"furthest_move": "O by 1.49 Å", "move_over_0.5_Å": "5 O and 1 Ga", "bonds_broken": "1 Ga–O", "bonds_made": "1 In–O, 3 Ga–O and 1 Zn–O"}, "saddle": {"its_unstable_mode_moves_most": "H", "hydrogen": [{"nearest_O_Å": 2.263, "its_metals": "Zn at 1.70 Å (3 O), In at 2.01 Å (5 O)", "other_H_Å": 2.261, "Bader_charge_e": -0.48}, {"nearest_O_Å": 2.368, "its_metals": "Zn at 1.70 Å (3 O), Ga at 1.85 Å (5 O), Zn at 2.20 Å (3 O)", "other_H_Å": 2.261, "Bader_charge_e": -0.49}], "atoms_within_3.5_Å_of_the_moving_H_xyz": "H 0.00 0.00 0.00; Zn -1.54 -0.19 0.67; In 0.09 -0.44 -1.96; H -0.02 -1.07 1.99; O 1.63 1.14 -1.08; O -1.67 -1.19 -1.05; Ga 0.47 2.28 -0.21; Zn 0.62 0.46 2.35; O -0.26 1.98 1.49; Ga 2.87 0.44 0.09; O 1.37 -2.15 -1.58; O -0.98 2.51 -1.34; O -2.91 1.07 0.17; In 1.44 -2.79 0.47; O 2.45 1.03 1.84; O 2.98 -1.33 0.51; O -2.37 -1.25 2.19"}, "end": {"hydrogen_is": "two H on metals", "hydrogen": [{"nearest_O_Å": 2.668, "its_metals": "Zn at 1.76 Å (3 O), In at 2.03 Å (5 O)", "other_H_Å": 2.351, "Bader_charge_e": -0.48}, {"nearest_O_Å": 2.302, "its_metals": "Ga at 1.57 Å (5 O), Zn at 1.78 Å (3 O)", "other_H_Å": 2.351, "Bader_charge_e": -0.42}]}, "end_over_the_start_eV": {"r²SCAN": 0.75, "HSE06": 0.73, "DD-PBE0": 0.7, "HISS": 0.69, "HSE06, relaxed": 0.73}, "barrier_eV": {"r²SCAN": 1.08, "HSE06": 1.09, "DD-PBE0": 1.11, "HISS": 1.21, "HSE06, relaxed": 1.09}, "barrier's_range_across_methods": {"eV": 0.14, "percent_of_their_mean": 12}, "notes": ["It has no rates, as the start or the saddle has another imaginary mode, or the saddle none."]}, {"hop": "from two H on metals to one H on metal and a hydroxyl", "saddles_on_the_way": 1, "H_moves_Å": [1.23, 0.11], "film's_change": {"furthest_move": "Ga by 0.84 Å", "move_over_0.5_Å": "1 Ga and 1 O", "bonds_broken": "1 Ga–O", "bonds_made": "1 Ga–O and 1 Zn–O"}, "saddle": {"its_unstable_mode_moves_most": "H", "hydrogen": [{"nearest_O_Å": 1.31, "next_O_Å": 2.83, "between_those_O_Å": 3.09, "nearest_O's_metals": "Ga at 1.82 Å (4 O), Ga at 1.83 Å (4 O)", "its_metals": "In at 1.86 Å (5 O)", "other_H_Å": 2.882, "Bader_charge_e": 0.09}, {"nearest_O_Å": 2.699, "its_metals": "Zn at 1.70 Å (3 O), Zn at 1.71 Å (3 O)", "other_H_Å": 2.882, "Bader_charge_e": -0.48}], "atoms_within_3.5_Å_of_the_moving_H_xyz": "H 0.00 0.00 0.00; O 0.78 0.89 0.56; In -1.10 -1.22 -0.87; Ga -0.65 1.86 1.13; Ga 1.92 -0.02 1.65; O -2.07 1.93 -0.03; O 0.07 -0.66 -2.76; H -0.97 -1.19 2.44; O 0.39 -2.89 -0.26; Zn 1.88 -0.06 -2.28; O 2.58 -1.27 -0.88; O 1.96 -1.82 1.95; O -2.84 -1.73 0.30; Zn -2.59 -0.85 2.02; O -2.64 -0.16 -2.18; O -1.35 1.46 2.80", "imaginary_wavenumber_cm⁻¹": 846}, "end": {"hydrogen_is": "one H on metal and a hydroxyl", "hydrogen": [{"nearest_O_Å": 1.018, "next_O_Å": 2.78, "between_those_O_Å": 3.13, "nearest_O's_metals": "Ga at 1.86 Å (4 O), Ga at 1.87 Å (4 O)", "other_H_Å": 3.137, "Bader_charge_e": 0.46}, {"nearest_O_Å": 2.696, "its_metals": "Zn at 1.70 Å (3 O), Zn at 1.70 Å (3 O)", "other_H_Å": 3.137, "Bader_charge_e": -0.48}], "trapped_electrons": {"of_the_highest_filled_level": "In with 5 O has 23% (and gains 0.85 e)"}}, "end_over_the_start_eV": {"r²SCAN": 1.13, "HSE06": 1.13, "DD-PBE0": 1.2, "HISS": 1.39, "HSE06, relaxed": 1.12}, "barrier_eV": {"r²SCAN": 1.29, "HSE06": 1.32, "DD-PBE0": 1.37, "HISS": 1.51, "HSE06, relaxed": 1.32}, "barrier's_range_across_methods": {"eV": 0.22, "percent_of_their_mean": 17}, "zero-point_change_eV": -0.1, "rates": {"100 °C": {"prefactor_THz": 480.0, "log10_of_the_rate_per_second": {"HSE06": -3.1, "DD-PBE0": -3.8, "HISS": -5.8, "HSE06, relaxed": -3.2}, "range_in_decades": 2.7, "H's_rate_over_D's": 2.2}, "250 °C": {"prefactor_THz": 250.0, "log10_of_the_rate_per_second": {"HSE06": 1.7, "DD-PBE0": 1.2, "HISS": -0.2, "HSE06, relaxed": 1.7}, "range_in_decades": 1.9, "H's_rate_over_D's": 1.8}, "400 °C": {"prefactor_THz": 190.0, "log10_of_the_rate_per_second": {"HSE06": 4.4, "DD-PBE0": 4.1, "HISS": 2.9, "HSE06, relaxed": 4.4}, "range_in_decades": 1.5, "H's_rate_over_D's": 1.6}}, "notes": ["At the saddle, in r²SCAN, the highest filled level lies over the conduction edge or within 0.3 eV of it, so in a larger cell the band may take its electrons.", "At the end, in r²SCAN, the highest filled level lies over the conduction edge or within 0.3 eV of it, so in a larger cell the band may take its electrons."]}]}], "note_on_the_runs": "A run of rough relaxations has up to four, with the time of all and the steps of the longest.", "run_times": ["rough r²SCAN relaxations of a search, in our DFT code, 24 runs (175 atoms): 374 to 1,633 s each on 4 vCPUs (AMD EPYC, Intel Xeon).", "rough r²SCAN bands, with their saddles and descents, in our DFT code, 19 runs (175 atoms): 67 to 3,475 s each on 8 vCPUs (AMD EPYC, Intel Xeon).", "rough r²SCAN bands, with their saddles and descents, in our DFT code, 5 runs (175 atoms): 2,653 to 3,341 s each on 4 vCPUs (Intel Xeon).", "r²SCAN saddle search and single point, in our DFT code, 3 runs (175 atoms): 216 to 406 s each on 8 vCPUs (AMD EPYC, Intel Xeon).", "single points in HSE06, DD-PBE0, HISS, with the search for lower states, in our DFT code, 6 runs (175 atoms): 48 to 100 s each on one H100.", "HSE06 saddle search and single point, in our DFT code, 3 runs (175 atoms): 26 to 52 s each on one H100.", "r²SCAN relaxation and single point, in our DFT code, 3 runs (175 atoms): 213 to 343 s each on 8 vCPUs (AMD EPYC, Intel Xeon).", "HSE06 relaxation and single point, in our DFT code, 3 runs (175 atoms): 26 to 43 s each on one H100.", "the whole cell's rough r²SCAN force constants, by finite differences, in our DFT code, 4 runs (175 atoms): 198 to 262 s each on one H100."]}